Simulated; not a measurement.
{"formula": "La2AuGa10", "space_group": "I4/mmm", "property": "plasma frequency and Fermi velocity", "method": {"name": "r²SCAN", "program": "The DFT code and BoltzTraP2 26.3.1", "known_error": "In our tests on 28 metals, its plasma frequencies missed the measured ones by 13% in the median and were mostly too high, most of all in the magnets Fe and FeSn, at 1.7 and 2.6 times the measured."}, "notes": ["BoltzTraP2 interpolated the bands from 9951 irreducible k-points. The sums over the Fermi surface are at 300 K, without spin–orbit coupling. The plasma frequency is Drude's, unscreened. All electrons are taken to have one mean free path λ, which isn't calculated. Correlations that make electrons heavier are left out."], "structure": {"cell": {"a": 4.501, "c": 25.668}, "sites": [["La", "4e", 0, 0, 0.1477], ["Au", "2a", 0, 0, 0], ["Ga", "4d", 0, 0.5, 0.25], ["Ga", "4e", 0, 0, 0.3012], ["Ga", "4e", 0, 0, 0.3965], ["Ga", "8g", 0, 0.5, 0.0531]], "relaxed_in": "r²SCAN", "starting_structure": "a guess, made by putting other elements into another crystal's structure, and relaxing or resizing it with learned potentials"}, "values": {"plasma_frequency_eV": 4.37, "rms_fermi_velocity_1e5_m_per_s": 7.3, "resistivity_times_mean_free_path_1e-16_ohm_m2": 20.7, "lowest_plasma_frequency_eV": 1.93, "highest_plasma_frequency_eV": 5.18, "resistivity_times_mean_free_path_along_best_axis_1e-16_ohm_m2": 15.0, "resistivity_times_mean_free_path_along_worst_axis_1e-16_ohm_m2": 86.9}, "ground_state": {"method": "r²SCAN", "program": "dft", "energy_above_hull_meV_per_atom": 0, "magnetic_order": "none"}, "notes_on_the_results": {"notes": ["The plasma frequency is 5.18 eV in the ab plane and 1.93 along c, with a root mean square of 4.37. On their own k-mesh, these sums have 0.27 states per eV and atom at the Fermi level.", "The resistivity times λ is 15.0 × 10⁻¹⁶ Ω m² in the ab plane and 86.9 along c, with a harmonic mean of 20.7."]}, "run_times": {"this_property": ["r²SCAN single point with band energies, 19 runs (13 atoms, 243 k-points): from 9 s (bands at 40 k-points) to 84 s (bands at 1,659 k-points) on 16 vCPUs (AMD EPYC), summing to 14 min.", "BoltzTraP2, band interpolation and Boltzmann transport, 5 runs (13 atoms, 6 bands): from 4 s (40 irreducible k-points) to 13 s (1,223 irreducible k-points) on 4 vCPUs (AMD EPYC), summing to 33 s.", "BoltzTraP2, band interpolation and Boltzmann transport, 2 runs (13 atoms, 6 bands): 65 s (3,553 irreducible k-points) and 7.3 min (9,951 irreducible k-points) on 32 vCPUs (AMD EPYC).", "Together these used 8.3 vCPU-hours."]}}